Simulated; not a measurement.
{"formula": "Fr2RbGdF6", "space_group": "Fm-3m", "property": "magnetic ordering temperature, exchange couplings and magnons", "method": {"name": "r²SCAN fit to collinear orders' energies, with a classical Monte Carlo", "program": "The DFT code and UppASD 6.0.2", "known_error": "Our tests had too few crystals with such spins to give its error."}, "notes": ["These values belong to the calculated collinear order, which may well not be the real one, and another order would have others.", "The couplings are from the energies of collinear orders, with the relaxed crystal held. 8 runs were made, in cells of up to 40 atoms. The k-meshes have 12 to 36 points.", "The values leave out spin–orbit coupling.", "The remaining notes are on the crystal's structure and ground state.", "Nearly all the compounds of Fr from which the hull is built are copies of like elements' compounds, so a missing competing phase is likelier than usual.", "The gap of a halide in r²SCAN is typically 25 to 35% too narrow, by our tests.", "With spin–orbit coupling a gap in r²SCAN is usually too narrow, so it needn't be nearer the real one than the gap without.", "r²SCAN can choose the wrong magnetic order, or give one to a crystal that really has none."], "caution": "The crystal's structure or ground state is in some doubt; see the notes after the results.", "values": {"curie_temperature_K": null}, "structure": {"cell": {"a": 9.783}, "sites": [["Fr", "8c", 0.25, 0.25, 0.25], ["Rb", "4a", 0, 0, 0], ["Gd", "4b", 0.5, 0.5, 0.5], ["F", "24e", 0.2739, 0, 0]], "relaxed_in": "r²SCAN", "starting_structure": "a guess, made by putting other elements into another crystal's structure, with its cell estimated from like compounds, by learned potentials and a fit to DFT's volumes"}, "ground_state": {"method": "r²SCAN", "program": "dft", "energy_above_hull_meV_per_atom": 0, "magnetic_order": "ferromagnetic", "kind_of_order_is_decided_in_this_method": false}, "notes_on_the_results": {"notes": ["They are fitted to E = −Σ J e·e over pairs of unit vectors, so a positive J favours parallel spins. There is 1 coupling, out to 6.9 Å, which takes in those of longer bonds. The fit misses the energies by 0.00 meV per spin, where those energies span 0.00 meV per spin. The spins are Gd 7.0 μB, by the orders' net moments.", "No coupling reaches 0.01 meV, so its spins are as good as free, and there are no values.", "The remaining notes are on the crystal's structure and ground state.", "The magnetic order is undecided, since the lowest states are too close to rank with confidence.", "The gap depends on the order: in r²SCAN and on the same k-points, another state, with opposed spins and no net moment, has a gap that is 0.07 eV wider."]}, "run_times": {"this_property": ["r²SCAN single point, 4 runs (20 atoms, spin-polarised): from 44 s (25 k-points) to 2.1 min (36 k-points) on 4 vCPUs (Intel Xeon), summing to 5.7 min.", "r²SCAN single point, 4 runs (40 atoms, spin-polarised): from 63 s (16 k-points) to 1.8 min (12 k-points) on 16 vCPUs (Intel Xeon), summing to 5.7 min.", "Together these used 1.9 vCPU-hours."]}}